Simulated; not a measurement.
{"reaction": "Ni(CH2CHCH2)2 + Al(CH3)3 → Ni(CH2CHCH2)(CH3) + Al(CH2CHCH2)(CH3)2", "what": "Exchange of ligands in the gas: CH2CHCH2 on Ni changes places with CH3 on the Al of Al(CH3)3.", "abbreviations": {"CH2CHCH2": "allyl"}, "about": "One reaction of two uncharged molecules in the gas. The first is a precursor for atomic layer or chemical vapour deposition, a fragment of one or the product of its earlier exchanges, and the other a co-reactant, etchant, by-product or radical that it may meet. Such reactions run where doses overlap, and are only analogues of those on a surface. The reaction was listed by rule, so the same pair may react faster in another way, and its molecules may never have been made. Each is taken as a monomer, though some, such as BH3 and many of Al's, dimerise. Formulas show which atoms are joined, and no multiple bonds.", "method": {"program": "PySCF 2.15.1, in Gaussian basis sets with density fitting. Elements beyond Kr have scalar-relativistic core potentials, and lighter ones no relativity.", "search": "The learned potential OrbMol-v2 searched each molecule's shapes, conformers and spins. It sought the path from random guesses with the bonds half made, and by drawing the free molecules together, and followed each saddle down on both sides. Isomers of one complex are taken to interconvert freely.", "structures": "The lowest few forms of each molecule and the lowest path's saddles were relaxed in ωB97X-D3(BJ), in def2-TZVP with def2-SVP on C and H. So were that path's intermediates, and the reactants' complex and the deepest one where the potential binds them by over 34 kJ/mol, in one whole spin. That functional also gave the harmonic vibrations (by finite differences), the dipoles, the Mayer bond orders and the Hirshfeld charges, whose free atoms are spherical, spin-restricted Hartree–Fock ones.", "energies": "Single points on those structures in def2-TZVPD, with no counterpoise correction. ωB97M-V is the main method, and each molecule has the spin that is lowest in it. Open shells are unrestricted, and so is a singlet saddle, pair's complex or molecule with a partly filled d shell, where ωB97X-D3(BJ) finds that lower. Those states were tested for stability only in that functional, from which the others start. The d⁰ molecules of Cr, Ru and Os were tested too, unless a doubt says otherwise, but are taken as open shells only where all four functionals prefer that by 8 kJ/mol or more, since exact exchange favours it. Other singlet molecules are restricted and untested. r²SCAN has no exact exchange, and usually puts barriers too low. Spin–orbit coupling is left out, but for the levels of free O, OH and halogen atoms, which are from separate first-order PBE0 runs in our DFT code.", "CCSD(T)": "On restricted Hartree–Fock orbitals with a frozen core, in def2-TZVPP, plus MP2's change on going to def2-QZVPP. It isn't extrapolated to a complete basis. Transition metals' outer s and p shells, and the d shells of Ga to Br and In to I, are correlated in these valence bases with no counterpoise correction, which overbinds their saddles and complexes (by up to 26 kJ/mol, or 39%, in a few tests in MP2).", "thermal_terms": "Ideal gases at 1 bar, of rigid rotors with unscaled harmonic vibrations, each in one conformer. The entropy of modes under about 100 cm⁻¹ is damped by Grimme's formula. All the methods share these terms.", "rates": "Transition-state theory from the free reactants over each saddle, with Eckart's tunnelling. That is in series with their meeting, as hard spheres 5 Å across, and with the products' parting, by detailed balance with such a meeting (or for a single product, with its falling apart at kT/h). They're forward rates, in the limit of high pressure, with any complex in a steady state. An error of 10 kJ/mol changes one eightfold at 300 °C. The shared entropies' error can be tenfold too, and isn't in the spread."}, "known_errors": ["Against measurements on small molecules, ωB97M-V missed three of our five marks. Its reaction enthalpies are off by 7 kJ/mol on average (8%) in 27 cases with no transition metal, which passed, and by 20 (24%) in 14 with one, which missed. Its 16 rates of abstraction are off threefold on average, which passed. Its 12 other rates are off twentyfold, and their changes between like cases by 106%, which missed. The worst are its only two of transition metals: Ti(NMe2)4 with NH3 is ten million times too slow, for no known reason, and Fe(CO)4 with H2, which changes spin, 20,000 times too fast. Its 20 activation energies are off by 7 kJ/mol (42%), which missed. In that order CCSD(T), which lacks that Ti case, is off by 6%, 16%, elevenfold, eightfold and 21%. Four more cases have no calculated rate. Nearly all the rates are of silanes and germanes, and none is of Mo, W, Ru, Rh or Ir, nor of an exchange between centres, a silylation, an addition to an oxo or a transfer of O.", "In 47 random cases with a rate, most of them small, a separate search from other random starts gave one over ten times higher in 1 (2%), by 300,000 times, and over ten times lower in 2.", "DFT refines only the potential's lowest saddle for a stage, unless that fails. "], "molecules": {"Ni(CH2CHCH2)2": {"spin": "singlet", "reacting_bonds": ["Ni–C 1.97 Å, order 0.49; summed over that group's 3 donor atoms, 1.75"], "charges_e": ["Ni +0.10"], "dipole_D": 0.0, "symmetry_number": 2}, "Al(CH3)3": {"spin": "singlet", "reacting_bonds": ["Al–C 1.96 Å, order 1.05"], "dipole_D": 0.01, "symmetry_number": 6}, "Ni(CH2CHCH2)(CH3)": {"spin": "singlet", "reacting_bonds": ["Ni–C 1.89 Å, order 0.93"], "charges_e": ["Ni +0.18"], "dipole_D": 1.86, "symmetry_number": 1}, "Al(CH2CHCH2)(CH3)2": {"spin": "singlet", "reacting_bonds": ["Al–C 2.00 Å, order 0.89; summed over that group's 3 donor atoms, 1.48"], "charges_e": ["Al +0.49"], "dipole_D": 0.7, "symmetry_number": 1}}, "reaction_enthalpy_at_298_K_kJ_mol": {"ωB97M-V": 136.0, "PW6B95-D3(BJ)": 136.0, "PBE0-D3(BJ)": 137.4, "r²SCAN-D4": 147.7, "CCSD(T)": 153.6, "range": "17.6 kJ/mol, 12% of their mean size", "signs": "agree"}, "of_which_zero_point_kJ_mol": -1.0, "reaction_entropy_at_298_K_J_mol_K": 32.7, "ωB97M-V_reaction_free_energy_at_1_bar_kJ_mol": {"100 °C": 123.5, "200 °C": 119.6, "300 °C": 115.6, "400 °C": 111.5}, "paths": [{"whole_spin": "singlet", "tries": 88, "path": "The lowest found. A lower one may exist.", "stages": [{"no_saddle_in_DFT": "The potential has one between the reactants' complex and an intermediate with both the old and the new bonds. DFT converged no saddle from it.", "electronic_energy_of_the_potentials_saddle_over_the_free_reactants_kJ_mol": {"ωB97M-V": -27.0, "PW6B95-D3(BJ)": -31.4, "PBE0-D3(BJ)": -25.5, "r²SCAN-D4": -26.6, "range": "5.9 kJ/mol, 21% of their mean size", "signs": "agree"}}, {"no_barrier": "On the potential the free products can fall together into an intermediate with both the old and the new bonds with no barrier. ωB97X-D3(BJ) single points at 25 places on that approach, from +7 to -176 kJ/mol over those molecules in their lowest spins, show none over 4 kJ/mol, though one between two of them wouldn't show, and that functional and basis tend to bind more than ωB97M-V does."}], "lowest_complexes_found": [{"what": "an intermediate with both the old and the new bonds", "enthalpy_over_the_free_reactants_at_298_K_kJ_mol": {"ωB97M-V": -32.2, "PW6B95-D3(BJ)": -32.1, "PBE0-D3(BJ)": -32.1, "r²SCAN-D4": -35.4, "range": "3.3 kJ/mol, 10% of their mean size", "signs": "agree"}, "entropy_at_298_K_J_mol_K": -190.4, "parting": ["Ni–C 2.10 Å, order 0.57; summed over that group's 3 donor atoms, 0.91", "Al–C 2.20 Å, order 0.47"], "forming": ["Ni–C 2.02 Å, order 0.69", "Al–C 2.05 Å, order 0.77; summed over that group's 3 donor atoms, 0.85"], "other_bonds_between_the_two": ["Ni–Al 2.62 Å, order 0.16"], "charge_on_the_first_reactants_atoms_e": 0.14}, {"what": "the reactants' complex", "enthalpy_over_the_free_reactants_at_298_K_kJ_mol": {"ωB97M-V": -25.9, "PW6B95-D3(BJ)": -28.6, "PBE0-D3(BJ)": -24.1, "r²SCAN-D4": -31.6, "range": "7.5 kJ/mol, 27% of their mean size", "signs": "agree"}, "entropy_at_298_K_J_mol_K": -178.8, "parting": ["Ni–C 1.99 Å, order 0.48; summed over that group's 3 donor atoms, 1.80", "Al–C 1.98 Å, order 1.03"], "forming": ["Ni–C 2.93 Å, order 0.04", "Al–C 3.15 Å, order 0.06"], "other_bonds_between_the_two": ["Ni–Al 2.71 Å, order 0.16"], "charge_on_the_first_reactants_atoms_e": 0.17}]}], "rates": {"no_saddle": "The methods enter only by the reaction's free energy, so their agreement says nothing of the rate's error.", "°C": [100, 200, 300, 400], "log10_rate_constant_cm3_per_molecule_and_s": {"ωB97M-V": [-26.8, -22.7, -20.0, -18.0], "PW6B95-D3(BJ)": [-26.8, -22.7, -19.9, -18.0], "PBE0-D3(BJ)": [-27.0, -22.8, -20.1, -18.1], "r²SCAN-D4": [-28.4, -23.9, -21.0, -18.9], "CCSD(T)": [-29.3, -24.6, -21.6, -19.4], "range": [2.5, 1.9, 1.7, 1.4]}, "ωB97M-V_log10_chance_per_collision": [-17.3, -13.2, -10.6, -8.7], "ωB97M-V_limited_at_300_°C_by": "the products' parting, so this is only a ceiling, and the need to line up can make the real rate far lower"}, "doubts": ["Some of these results are doubtful; see the notes after them."], "notes_on_the_results": {"doubts": ["CCSD(T) is unsure for Ni(CH2CHCH2)2, whose T1 diagnostic is 0.046.", "CCSD(T) is unsure for Ni(CH2CHCH2)(CH3), whose T1 diagnostic is 0.059.", "A stage of the singlet path has no saddle in DFT, and its rate takes that stage to be no bottleneck."]}, "run_times": ["search over shapes, conformers and spins, with the learned potential OrbMol-v2, 4 runs (13 to 17 atoms): 26 to 109 s each on 4 vCPUs (AMD EPYC).", "ωB97X-D3(BJ) relaxations and vibrations, and single points in four functionals, in PySCF, 3 runs (13 to 17 atoms): 401 to 743 s each on 8 vCPUs (AMD EPYC, Intel Xeon).", "ωB97X-D3(BJ) relaxations and vibrations, and single points in four functionals, in PySCF (13 atoms): 320 s on 4 vCPUs (AMD EPYC).", "search for a reaction's path, with the learned potential OrbMol-v2 (30 atoms): 900 s on 16 vCPUs (Intel Xeon).", "ωB97X-D3(BJ) saddle search and vibrations, and single points in four functionals, in PySCF (30 atoms): 13,118 s on 16 vCPUs (AMD EPYC).", "ωB97X-D3(BJ) single points along a path, in PySCF (30 atoms): 1,741 s on 16 vCPUs (AMD EPYC).", "ωB97X-D3(BJ) relaxation of a complex, its vibrations, and single points in four functionals, in PySCF, 2 runs (30 atoms): 2,826 to 4,026 s each on 16 vCPUs (AMD EPYC, Intel Xeon).", "CCSD(T) in a triple-zeta basis, and MP2 in that and a quadruple-zeta one, in PySCF (17 atoms): 2,393 s on 32 vCPUs (AMD EPYC).", "CCSD(T) in a triple-zeta basis, and MP2 in that and a quadruple-zeta one, in PySCF (13 atoms): 398 s on 8 vCPUs (AMD EPYC).", "CCSD(T) in a triple-zeta basis, and MP2 in that and a quadruple-zeta one, in PySCF, 2 runs (13 to 17 atoms): 924 to 1,647 s each on 16 vCPUs (AMD EPYC, Intel Xeon)."]}